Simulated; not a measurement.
{"material": "I4/mmm Sr₃Ti₂O₇(001) on P-4m2 AlInAs₂(001) [zincblende (100)]", "family": "junctions of semiconductors and insulators", "design": {"substrate": "AlInAs2", "film": "Sr3Ti2O7", "fit": 1}, "method": "One abrupt interface between two stoichiometric slabs in vacuum, at 0 K, with the film strained to the substrate. Indices are on the axes of each space group's standard setting. Each crystal was relaxed beforehand in r²SCAN+rVV10 in VASP. The learned potential PET-MAD ranked its faces and endings, and with D3 chose the arrangement, and but for magnetic metals and some other magnets set the film's thinning and inner displacements and each slab's far face, which DFT holds as they are. r²SCAN+rVV10 in our DFT code (PAW, 480 eV, dipole correction) relaxed up to 6 Å on each side of the interface, and the same atoms of each slab alone, for up to three pairs of endings. The values are those of the pair with the highest work of separation less the cost of its two cuts, which is the potential's less what the bare slabs gain in DFT. Band edges are those of the unstrained bulk crystals in HSE06, plus any spin–orbit shift from r²SCAN in VASP, lined up by the atoms' potentials in each slab's middle, and followed to the interface along any field there.", "check_against_measurements": {"summary": "The valence offsets were compared with published measurements on 103 pairs, whatever face was measured, and the conduction offsets on 40, many of them derived from measured gaps. They were 0.91 and 0.93 eV off (root mean square). Half of the valence offsets were within 0.38 eV, but 19 missed by over 1 eV, and the worst by 3.9 eV. Sorted afterwards, those with a face that is said to be made neutral by a partly filled plane, or with a warning of a field, did no better than predicting no change, and those with a gap of over 6 eV were about 1.2 eV off. The work and the dipole are unchecked. About a fifth of the library was added after this comparison: most of its magnets, ordered alloys and semimetals, every crystal of over 24 atoms, and those with Pr, Nd or a noble gas.", "properties": {"valence offset": {"bar": "missed, with a mean error in a change of 0.92 eV, against a bar of 0.35 and 1.76 for predicting no change", "least_change_taken_as_resolved": "0.95 eV"}, "conduction offset": {"bar": "missed, with a mean error in a change of 0.70 eV, against a bar of 0.35 and 1.42 for predicting no change", "least_change_taken_as_resolved": "0.95 eV"}}}, "warnings": ["Under this face, AlInAs₂'s ordered cell has planes with unlike shares of In and Al, where a random alloy's are alike. So its bare levels and the values belong to this ordering and ending, and needn't be the alloy's.", "AlInAs₂ is a small ordered cell, which stands for a crystal whose mixed atoms are usually disordered. Its gap and band edges may differ from a random one's by a few tenths of an eV.", "Nothing tests how far the two crystals would react in time, or whether this interface could be grown. Other faces, endings or oxygen contents can give very different values."], "caution": "Some of these results are doubtful; see the notes after them.", "substrate": {"formula": "AlInAs2", "space_group": "P-4m2", "lattice_lengths_A": [4.14, 4.14, 5.898], "face": "(001)", "cells_in_the_ending": 2, "outer_planes_before_relaxing": "In, As₂ at 1.6 Å, Al₂ at 2.9 Å", "on_the_relaxed_bare_face": "each element's outermost atom lies at a depth of 0.0 Å for In, 0.3 Å for As and 1.7 Å for Al", "hse06_gap_eV": 1.4, "r2scan_rvv10_gap_without_spin_orbit_coupling_eV": 1.22, "spin_orbit_coupling_included": true, "bare_ionisation_energy_eV": 4.91, "bare_electron_affinity_eV": 3.51}, "film": {"formula": "Sr3Ti2O7", "space_group": "I4/mmm", "lattice_lengths_A": [3.896, 3.896, 20.329], "face": "(001)", "cells_in_the_ending": 1, "outer_planes_before_relaxing": "SrO, TiO₂ at 2.0 Å", "on_the_relaxed_bare_face": "each element's outermost atom lies at a depth of 0.0 Å for O, 0.1 Å for Sr and 2.0 Å for Ti", "note": "The lattice lengths are the unstrained crystal's, and the bare levels the strained film's.", "hse06_gap_eV": 3.45, "r2scan_rvv10_gap_without_spin_orbit_coupling_eV": 2.35, "spin_orbit_coupling_included": true, "bare_ionisation_energy_eV": 4.43, "bare_electron_affinity_eV": 0.97}, "fit": "5 cells of Sr₃Ti₂O₇(001) on 4 of AlInAs₂(001), with [120] along [010], in 68.6 Å² and 184 atoms; the film is strained by −5.0% and −5.0% in the plane and +3.8% along its normal", "values": {"valence_offset_eV": -2.6, "conduction_offset_eV": -0.54, "work_of_separation_J_per_m2": 0.85, "shortest_distance_across_A": 2.14, "interface_dipole_eV": -3.08, "alignment": "staggered (type II), with the lower conduction edge in Sr₃Ti₂O₇ and the higher valence edge in AlInAs₂"}, "standard_errors": {}, "definitions": {"valence_offset_eV": "The film's valence edge less the substrate's.", "conduction_offset_eV": "The film's conduction edge less the substrate's.", "work_of_separation_J_per_m2": "The energy to part the interface into two relaxed slabs, with the film still strained.", "shortest_distance_across_A": "The shortest distance between an atom of the substrate and one of the film.", "interface_dipole_eV": "How far joining raises the film's levels against the substrate's, from where a common vacuum level puts them."}, "search": ["the learned potential PET-MAD, with D3's dispersion, relaxed 32 placings, and has a work of separation of 0.85 J/m² for this one", "AlInAs₂(001) is made neutral by a partly filled outer plane, and ends, before relaxing and in 2 cells of its face, in In, As₂ at 1.6 Å, Al₂ at 2.9 Å", "Sr₃Ti₂O₇ ends, before relaxing and in one cell of its face, in SrO, TiO₂ at 2.0 Å", "AlInAs₂'s indices are on its ordered cell's axes, and its (001) is the (100) face of its parent zincblende"], "other_endings": [], "bonding": "shortest distance across 2.14 Å (O–In, the film's atom first); contacts within 1.17 times their covalent radii and 0.7 Å of both atoms' shortest: O–In 2.9 per nm² at 2.14–2.15 Å, Sr–As 4.4 per nm² at 3.25–3.66 Å", "structure": {"cell_A": [[0.0, 8.28, 0.0], [-8.28, 0.0, 0.0], [0.0, 0.0, 56.0]], "symbols": "In As As Al Al As As In In As As Al Al As As In In As As Al Al As As In In As As Al Al As As In In As As Al Al As As In In As As Al Al As As In In As As Al Al As As In In As As Al Al As As In O Sr Ti O O Sr O O O Ti Sr O O Sr Ti O O Sr O O O Ti Sr O O Sr Ti O O Sr O O O Ti Sr O O Sr Ti O O Sr O O O Ti Sr O O Sr Ti O O Sr O O O Ti Sr O O Sr Ti O O Sr O O O Ti Sr O O Sr Ti O O Sr O O O Ti Sr O O Sr Ti O O Sr O O O Ti Sr O O Sr Ti O O Sr O O O Ti Sr O O Sr Ti O O Sr O O O Ti Sr O", "substrate_atoms": 64, "positions_from_the_learned_potential_A": [[-0.0, 0.01, 6.7], [-8.28, 5.82, 6.89], [-0.0, 2.47, 6.89], [-6.21, 2.07, 8.32], [-6.21, 6.21, 8.32], [-6.19, 4.14, 9.7], [-2.09, 4.14, 9.7], [0.0, 0.0, 11.29], [0.0, 4.14, 11.29], [0.0, 6.21, 12.89], [0.0, 2.07, 12.89], [-6.21, 2.07, 14.24], [-6.21, 6.21, 14.24], [-6.21, 4.14, 15.59], [-2.07, 4.14, 15.59], [0.0, 0.0, 17.19], [0.0, 4.14, 17.19], [0.0, 6.21, 18.79], [0.0, 2.07, 18.79], [-6.21, 2.07, 20.14], [-6.21, 6.21, 20.14], [-6.21, 4.14, 21.49], [-2.07, 4.14, 21.49], [0.0, 0.0, 23.09], [0.0, 4.14, 23.09], [-8.26, 6.19, 24.73], [-8.26, 2.09, 24.64], [-6.22, 2.07, 26.03], [-6.21, 6.21, 26.17], [-5.99, 4.04, 27.54], [-2.5, 4.09, 27.35], [-0.16, 3.48, 28.11], [-4.14, 4.15, 6.7], [-4.14, 1.68, 6.89], [-4.14, 6.61, 6.89], [-2.07, 6.21, 8.32], [-2.07, 2.07, 8.32], [-2.05, 8.28, 9.7], [-6.23, 8.28, 9.7], [-4.14, 4.14, 11.29], [-4.14, 0.0, 11.29], [-4.14, 2.07, 12.89], [-4.14, 6.21, 12.89], [-2.07, 6.21, 14.24], [-2.07, 2.07, 14.24], [-2.07, 0.0, 15.59], [-6.21, 0.0, 15.59], [-4.14, 4.14, 17.19], [-4.14, 0.0, 17.19], [-4.14, 2.07, 18.79], [-4.14, 6.21, 18.79], [-2.07, 6.21, 20.14], [-2.07, 2.07, 20.14], [-2.07, 0.0, 21.49], [-6.21, 0.0, 21.49], [-4.14, 4.14, 23.09], [-4.14, 0.0, 23.09], [-4.17, 2.05, 24.64], [-4.17, 6.23, 24.73], [-2.07, 6.22, 26.05], [-2.07, 2.08, 25.92], [-1.65, 0.07, 27.36], [-6.44, 0.09, 27.54], [-4.0, 0.68, 28.11], [-2.92, 3.76, 49.3], [-5.4, 4.59, 49.17], [-7.89, 5.41, 47.32], [-4.58, 2.93, 47.29], [-3.76, 5.41, 47.29], [-5.4, 4.59, 45.25], [-7.89, 5.41, 45.26], [-6.23, 6.24, 43.26], [-7.07, 3.76, 43.25], [-7.89, 5.42, 43.23], [-5.41, 4.59, 41.33], [-7.89, 5.41, 41.2], [-5.41, 4.59, 38.81], [-7.89, 5.42, 38.67], [-5.4, 4.59, 36.77], [-3.75, 5.41, 36.76], [-4.58, 2.93, 36.76], [-7.87, 5.47, 34.72], [-5.43, 4.53, 34.77], [-7.1, 3.72, 32.61], [-6.24, 6.24, 32.82], [-5.4, 4.59, 32.6], [-7.86, 5.4, 30.76], [-5.37, 4.69, 30.76], [-7.89, 5.41, 49.3], [-2.09, 6.24, 49.17], [-4.58, 7.07, 47.32], [-1.27, 4.58, 47.29], [-0.44, 7.07, 47.29], [-2.09, 6.24, 45.25], [-4.58, 7.07, 45.26], [-2.92, 7.9, 43.26], [-3.75, 5.41, 43.25], [-4.58, 7.07, 43.23], [-2.09, 6.24, 41.33], [-4.58, 7.07, 41.2], [-2.09, 6.24, 38.81], [-4.58, 7.07, 38.67], [-2.09, 6.24, 36.77], [-0.44, 7.07, 36.76], [-1.27, 4.59, 36.76], [-4.6, 7.02, 34.72], [-2.09, 6.24, 34.78], [-3.75, 5.45, 32.82], [-2.91, 7.94, 32.56], [-2.1, 6.24, 32.54], [-4.61, 7.08, 30.76], [-2.1, 6.24, 30.69], [-1.27, 0.45, 49.3], [-3.75, 1.28, 49.17], [-6.23, 2.1, 47.32], [-2.92, 7.9, 47.29], [-2.1, 2.1, 47.29], [-3.75, 1.28, 45.25], [-6.24, 2.1, 45.26], [-4.58, 2.93, 43.26], [-5.41, 0.44, 43.25], [-6.23, 2.1, 43.23], [-3.75, 1.28, 41.33], [-6.23, 2.1, 41.2], [-3.75, 1.28, 38.81], [-6.23, 2.1, 38.67], [-3.75, 1.28, 36.77], [-2.1, 2.1, 36.76], [-2.93, 7.9, 36.76], [-6.24, 2.1, 34.74], [-3.69, 1.3, 34.68], [-5.37, 0.47, 32.61], [-4.54, 2.92, 32.59], [-3.71, 1.29, 32.83], [-6.23, 2.1, 30.64], [-3.84, 1.25, 30.15], [-6.24, 2.1, 49.3], [-0.44, 2.93, 49.17], [-2.92, 3.76, 47.32], [-7.89, 1.27, 47.29], [-7.07, 3.75, 47.29], [-0.43, 2.93, 45.25], [-2.92, 3.76, 45.26], [-1.27, 4.59, 43.26], [-2.1, 2.1, 43.25], [-2.92, 3.76, 43.23], [-0.44, 2.93, 41.33], [-2.92, 3.76, 41.2], [-0.44, 2.93, 38.81], [-2.92, 3.76, 38.67], [-0.44, 2.93, 36.77], [-7.06, 3.76, 36.76], [-7.89, 1.27, 36.76], [-2.96, 3.87, 34.76], [-0.5, 2.9, 34.68], [-2.09, 2.1, 32.33], [-1.28, 4.54, 32.57], [-0.47, 2.91, 32.83], [-2.93, 3.71, 30.55], [-0.33, 2.94, 30.16], [-4.58, 7.07, 49.3], [-7.06, 7.9, 49.17], [-1.26, 0.45, 47.32], [-6.24, 6.24, 47.29], [-5.41, 0.44, 47.29], [-7.06, 7.9, 45.25], [-1.27, 0.45, 45.26], [-7.89, 1.27, 43.26], [-0.44, 7.07, 43.25], [-1.26, 0.45, 43.23], [-7.06, 7.9, 41.33], [-1.27, 0.45, 41.2], [-7.06, 7.9, 38.81], [-1.27, 0.45, 38.67], [-7.06, 7.9, 36.77], [-5.41, 0.45, 36.76], [-6.24, 6.24, 36.76], [-1.22, 0.33, 34.75], [-7.04, 7.96, 34.77], [-0.44, 7.03, 32.82], [-7.93, 1.28, 32.61], [-7.07, 7.9, 32.6], [-1.25, 0.48, 30.56], [-7.1, 7.8, 30.76]], "relaxed_positions_A": [[-0.0, 0.01, 6.7], [-8.28, 5.82, 6.89], [-0.0, 2.47, 6.89], [-6.21, 2.07, 8.32], [-6.21, 6.21, 8.32], [-6.19, 4.14, 9.7], [-2.09, 4.14, 9.7], [0.0, 0.0, 11.29], [0.0, 4.14, 11.29], [0.0, 6.21, 12.89], [0.0, 2.07, 12.89], [-6.21, 2.07, 14.24], [-6.21, 6.21, 14.24], [-6.21, 4.14, 15.59], [-2.07, 4.14, 15.59], [0.0, 0.0, 17.19], [0.0, 4.14, 17.19], [0.0, 6.21, 18.79], [0.0, 2.07, 18.79], [-6.21, 2.07, 20.14], [-6.21, 6.21, 20.14], [-6.21, 4.14, 21.49], [-2.07, 4.14, 21.49], [0.0, 0.0, 23.09], [0.0, 4.14, 23.09], [-8.26, 6.19, 24.73], [-8.26, 2.08, 24.64], [-6.22, 2.07, 26.04], [-6.21, 6.21, 26.18], [-5.99, 4.04, 27.57], [-2.51, 4.08, 27.38], [-0.16, 3.41, 28.13], [-4.14, 4.15, 6.7], [-4.14, 1.68, 6.89], [-4.14, 6.61, 6.89], [-2.07, 6.21, 8.32], [-2.07, 2.07, 8.32], [-2.05, 8.28, 9.7], [-6.23, 8.28, 9.7], [-4.14, 4.14, 11.29], [-4.14, 0.0, 11.29], [-4.14, 2.07, 12.89], [-4.14, 6.21, 12.89], [-2.07, 6.21, 14.24], [-2.07, 2.07, 14.24], [-2.07, 0.0, 15.59], [-6.21, 0.0, 15.59], [-4.14, 4.14, 17.19], [-4.14, 0.0, 17.19], [-4.14, 2.07, 18.79], [-4.14, 6.21, 18.79], [-2.07, 6.21, 20.14], [-2.07, 2.07, 20.14], [-2.07, 0.0, 21.49], [-6.21, 0.0, 21.49], [-4.14, 4.14, 23.09], [-4.14, 0.0, 23.09], [-4.17, 2.06, 24.64], [-4.16, 6.23, 24.73], [-2.07, 6.22, 26.07], [-2.07, 2.07, 25.92], [-1.64, 0.07, 27.39], [-6.44, 0.09, 27.57], [-3.99, 0.76, 28.13], [-2.92, 3.75, 49.34], [-5.4, 4.58, 49.2], [-7.89, 5.41, 47.35], [-4.58, 2.92, 47.32], [-3.75, 5.4, 47.32], [-5.4, 4.58, 45.29], [-7.89, 5.41, 45.3], [-6.23, 6.24, 43.29], [-7.06, 3.75, 43.29], [-7.88, 5.41, 43.26], [-5.4, 4.58, 41.37], [-7.89, 5.41, 41.23], [-5.4, 4.58, 38.85], [-7.89, 5.41, 38.71], [-5.4, 4.58, 36.81], [-3.75, 5.41, 36.79], [-4.58, 2.92, 36.79], [-7.86, 5.46, 34.74], [-5.42, 4.52, 34.81], [-7.09, 3.73, 32.64], [-6.23, 6.24, 32.86], [-5.39, 4.59, 32.61], [-7.87, 5.39, 30.75], [-5.37, 4.69, 30.78], [-7.89, 5.41, 49.34], [-2.09, 6.24, 49.2], [-4.57, 7.06, 47.35], [-1.26, 4.58, 47.32], [-0.44, 7.06, 47.32], [-2.09, 6.24, 45.29], [-4.58, 7.06, 45.3], [-2.92, 7.89, 43.29], [-3.75, 5.41, 43.29], [-4.57, 7.07, 43.26], [-2.09, 6.24, 41.37], [-4.58, 7.06, 41.23], [-2.09, 6.24, 38.85], [-4.57, 7.07, 38.71], [-2.09, 6.24, 36.81], [-0.44, 7.06, 36.79], [-1.27, 4.58, 36.79], [-4.6, 7.01, 34.74], [-2.09, 6.24, 34.82], [-3.75, 5.44, 32.84], [-2.9, 7.93, 32.61], [-2.09, 6.24, 32.55], [-4.6, 7.08, 30.75], [-2.09, 6.24, 30.7], [-1.26, 0.44, 49.34], [-3.74, 1.27, 49.2], [-6.23, 2.1, 47.35], [-2.92, 7.89, 47.32], [-2.1, 2.09, 47.32], [-3.74, 1.27, 45.29], [-6.23, 2.1, 45.3], [-4.58, 2.92, 43.29], [-5.41, 0.44, 43.29], [-6.23, 2.1, 43.26], [-3.75, 1.27, 41.37], [-6.23, 2.1, 41.23], [-3.75, 1.27, 38.85], [-6.23, 2.1, 38.71], [-3.75, 1.27, 36.81], [-2.09, 2.1, 36.79], [-2.92, 7.89, 36.79], [-6.23, 2.1, 34.75], [-3.68, 1.3, 34.71], [-5.37, 0.47, 32.64], [-4.54, 2.92, 32.64], [-3.71, 1.29, 32.86], [-6.23, 2.1, 30.66], [-3.83, 1.26, 30.21], [-6.23, 2.1, 49.34], [-0.43, 2.93, 49.2], [-2.92, 3.75, 47.35], [-7.89, 1.27, 47.32], [-7.06, 3.75, 47.32], [-0.43, 2.93, 45.29], [-2.92, 3.75, 45.3], [-1.26, 4.58, 43.29], [-2.1, 2.09, 43.29], [-2.92, 3.75, 43.26], [-0.43, 2.93, 41.37], [-2.92, 3.75, 41.23], [-0.44, 2.93, 38.85], [-2.92, 3.75, 38.71], [-0.43, 2.93, 36.81], [-7.06, 3.75, 36.79], [-7.89, 1.27, 36.79], [-2.96, 3.87, 34.77], [-0.5, 2.9, 34.71], [-2.09, 2.1, 32.37], [-1.28, 4.54, 32.61], [-0.47, 2.91, 32.86], [-2.93, 3.71, 30.58], [-0.34, 2.93, 30.21], [-4.58, 7.06, 49.34], [-7.06, 7.89, 49.2], [-1.26, 0.44, 47.35], [-6.23, 6.23, 47.32], [-5.41, 0.44, 47.32], [-7.05, 7.89, 45.29], [-1.26, 0.44, 45.3], [-7.89, 1.27, 43.29], [-0.44, 7.06, 43.29], [-1.26, 0.44, 43.26], [-7.06, 7.89, 41.37], [-1.26, 0.44, 41.23], [-7.06, 7.89, 38.85], [-1.26, 0.44, 38.71], [-7.06, 7.89, 36.81], [-5.4, 0.44, 36.79], [-6.23, 6.24, 36.79], [-1.22, 0.33, 34.77], [-7.04, 7.95, 34.81], [-0.43, 7.03, 32.84], [-7.92, 1.27, 32.65], [-7.07, 7.89, 32.62], [-1.25, 0.48, 30.59], [-7.09, 7.79, 30.78]], "largest_force_eV_per_A": 0.019}, "notes_on_the_results": {"known_limit": "Our DFT code often warns that a k-mesh, which is shifted off Γ, lacks the crystal's symmetry. For 107 bulk crystals with that warning, the HSE06 gaps were within 0.1 eV of VASP's. Its effect on the slabs is untested. ", "warnings": ["AlInAs₂'s bare levels, and so the dipole, are those of its partly filled plane, and may be far from a real surface's. So may the line-up, where the crystals hardly bond.", "In the slab of Sr₃Ti₂O₇, the elements' potentials have shifted from the bulk's by amounts that differ by 0.61 eV, and their mean places its edges.", "The crystals have begun to react or mix, and the values include that. These atoms have lost at least half of their shortest bonds to their own crystal, and are bonded to the other: 2 O of Sr₃Ti₂O₇ (from Ti to In)."]}, "run_times": ["structure search with the learned potential PET-MAD and D3 (184 atoms): 444 s on 16 vCPUs (AMD EPYC).", "r²SCAN+rVV10 potentials and edges of a bulk crystal in our DFT code, 2 runs (4 to 12 atoms): 4 to 9 s each on 16 vCPUs (AMD EPYC).", "HSE06 band edges of a bulk crystal in our DFT code, 2 runs (4 to 12 atoms): 7 to 14 s each on 16 vCPUs (AMD EPYC).", "r²SCAN+rVV10 relaxation of a slab in our DFT code, 3 runs (64 to 184 atoms): 55 to 548 s each on 16 vCPUs (AMD EPYC).", "r²SCAN+rVV10 single point of a slab in our DFT code, 3 runs (64 to 184 atoms): 68 to 543 s each on 16 vCPUs (AMD EPYC, Intel Xeon)."]}